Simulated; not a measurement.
{"reaction": "IrCl3 + Zn(C2H5)2 → Ir(C2H5)Cl2 + Zn(C2H5)Cl", "what": "Exchange of ligands in the gas: Cl on Ir changes places with C2H5 on the Zn of Zn(C2H5)2.", "about": "One reaction of two uncharged molecules in the gas. The first is a precursor for atomic layer or chemical vapour deposition, a fragment of one or the product of its earlier exchanges, and the other a co-reactant, etchant, by-product or radical that it may meet. Such reactions run where doses overlap, and are only analogues of those on a surface. The reaction was listed by rule, so the same pair may react faster in another way, and its molecules may never have been made. Each is taken as a monomer, though some, such as BH3 and many of Al's, dimerise. Formulas show which atoms are joined, and no multiple bonds.", "method": {"program": "PySCF 2.15.1, in Gaussian basis sets with density fitting. Elements beyond Kr have scalar-relativistic core potentials, and lighter ones no relativity.", "search": "The learned potential OrbMol-v2 searched each molecule's shapes, conformers and spins. It sought the path from random guesses with the bonds half made, and by drawing the free molecules together, and followed each saddle down on both sides. Isomers of one complex are taken to interconvert freely.", "structures": "The lowest few forms of each molecule and the lowest path's saddles were relaxed in ωB97X-D3(BJ), in def2-TZVP with def2-SVP on C and H. So were that path's intermediates, and the reactants' complex and the deepest one where the potential binds them by over 34 kJ/mol, in one whole spin. That functional also gave the harmonic vibrations (by finite differences), the dipoles, the Mayer bond orders and the Hirshfeld charges, whose free atoms are spherical, spin-restricted Hartree–Fock ones.", "energies": "Single points on those structures in def2-TZVPD, with no counterpoise correction. ωB97M-V is the main method, and each molecule has the spin that is lowest in it. Open shells are unrestricted, and so is a singlet saddle, pair's complex or molecule with a partly filled d shell, where ωB97X-D3(BJ) finds that lower. Those states were tested for stability only in that functional, from which the others start. The d⁰ molecules of Cr, Ru and Os were tested too, unless a doubt says otherwise, but are taken as open shells only where all four functionals prefer that by 8 kJ/mol or more, since exact exchange favours it. Other singlet molecules are restricted and untested. r²SCAN has no exact exchange, and usually puts barriers too low. Spin–orbit coupling is left out, but for the levels of free O, OH and halogen atoms, which are from separate first-order PBE0 runs in our DFT code.", "CCSD(T)": "On restricted Hartree–Fock orbitals with a frozen core, in def2-TZVPP, plus MP2's change on going to def2-QZVPP. It isn't extrapolated to a complete basis. Transition metals' outer s and p shells, and the d shells of Ga to Br and In to I, are correlated in these valence bases with no counterpoise correction, which overbinds their saddles and complexes (by up to 26 kJ/mol, or 39%, in a few tests in MP2).", "thermal_terms": "Ideal gases at 1 bar, of rigid rotors with unscaled harmonic vibrations, each in one conformer. The entropy of modes under about 100 cm⁻¹ is damped by Grimme's formula. All the methods share these terms.", "rates": "Transition-state theory from the free reactants over each saddle, with Eckart's tunnelling. That is in series with their meeting, as hard spheres 5 Å across, and with the products' parting, by detailed balance with such a meeting (or for a single product, with its falling apart at kT/h). They're forward rates, in the limit of high pressure, with any complex in a steady state. An error of 10 kJ/mol changes one eightfold at 300 °C. The shared entropies' error can be tenfold too, and isn't in the spread."}, "known_errors": ["Against measurements on small molecules, ωB97M-V missed three of our five marks. Its reaction enthalpies are off by 7 kJ/mol on average (8%) in 27 cases with no transition metal, which passed, and by 20 (24%) in 14 with one, which missed. Its 16 rates of abstraction are off threefold on average, which passed. Its 12 other rates are off twentyfold, and their changes between like cases by 106%, which missed. The worst are its only two of transition metals: Ti(NMe2)4 with NH3 is ten million times too slow, for no known reason, and Fe(CO)4 with H2, which changes spin, 20,000 times too fast. Its 20 activation energies are off by 7 kJ/mol (42%), which missed. In that order CCSD(T), which lacks that Ti case, is off by 6%, 16%, elevenfold, eightfold and 21%. Four more cases have no calculated rate. Nearly all the rates are of silanes and germanes, and none is of Mo, W, Ru, Rh or Ir, nor of an exchange between centres, a silylation, an addition to an oxo or a transfer of O.", "In 47 random cases with a rate, most of them small, a separate search from other random starts gave one over ten times higher in 1 (2%), by 300,000 times, and over ten times lower in 2.", "DFT refines only the potential's lowest saddle for a stage, unless that fails. "], "molecules": {"IrCl3": {"spin": "triplet", "other_spins_over_it_kJ_mol": {"singlet": {"ωB97M-V": 14.1, "PW6B95-D3(BJ)": 18.3, "PBE0-D3(BJ)": 24.4, "r²SCAN-D4": 32.8}}, "reacting_bonds": ["Ir–Cl 2.18 Å, order 1.14"], "charges_e": ["Ir +0.28"], "dipole_D": 1.08, "symmetry_number": 2}, "Zn(C2H5)2": {"spin": "singlet", "reacting_bonds": ["Zn–C 1.96 Å, order 0.97"], "charges_e": ["Zn +0.48"], "dipole_D": 0.13, "symmetry_number": 2}, "Ir(C2H5)Cl2": {"spin": "triplet", "other_spins_over_it_kJ_mol": {"singlet": {"ωB97M-V": 2.0, "PW6B95-D3(BJ)": 3.8, "PBE0-D3(BJ)": 10.3, "r²SCAN-D4": 24.4}}, "reacting_bonds": ["Ir–C 2.02 Å, order 0.98"], "charges_e": ["Ir +0.24"], "dipole_D": 1.78, "symmetry_number": 1}, "Zn(C2H5)Cl": {"spin": "singlet", "reacting_bonds": ["Zn–Cl 2.11 Å, order 1.02"], "charges_e": ["Zn +0.50"], "dipole_D": 2.61, "symmetry_number": 1}}, "reaction_enthalpy_at_298_K_kJ_mol": {"ωB97M-V": -179.3, "PW6B95-D3(BJ)": -174.3, "PBE0-D3(BJ)": -175.3, "r²SCAN-D4": -173.9, "CCSD(T)": -179.1, "range": "5.4 kJ/mol, 3% of their mean size", "signs": "agree"}, "of_which_zero_point_kJ_mol": 3.2, "reaction_entropy_at_298_K_J_mol_K": -1.1, "ωB97M-V_reaction_free_energy_at_1_bar_kJ_mol": {"100 °C": -179.0, "200 °C": -179.1, "300 °C": -179.2, "400 °C": -179.3}, "paths": [{"whole_spin": "triplet", "tries": 88, "path": "The lowest found. A lower one may exist.", "stages": [{"saddle_between": "the reactants' complex and the products' complex, by descents in DFT", "imaginary_mode_cm-1": "62i", "enthalpy_over_the_free_reactants_at_298_K_kJ_mol": {"ωB97M-V": -68.4, "PW6B95-D3(BJ)": -60.1, "PBE0-D3(BJ)": -66.2, "r²SCAN-D4": -63.0, "range": "8.3 kJ/mol, 13% of their mean size", "signs": "agree"}, "of_which_zero_point_kJ_mol": 3.3, "entropy_at_298_K_J_mol_K": -188.8, "parting": ["Ir–Cl 2.29 Å, order 0.83", "Zn–C 2.14 Å, order 0.47"], "forming": ["Ir–C 2.11 Å, order 0.68", "Zn–Cl 3.70 Å, order 0.07"], "charge_on_the_first_reactants_atoms_e": -0.45, "spin_on_them": 1.95, "structure_Å": "Ir 0.00 0.00 0.00; Cl -0.70 -1.55 1.48; Cl 0.25 1.94 -1.19; Cl -0.34 -1.29 -1.82; Zn 2.21 2.75 1.84; C 3.26 4.29 2.38; H 3.93 3.97 3.19; H 2.56 5.02 2.82; C 4.06 4.94 1.23; H 4.78 4.24 0.79; H 3.40 5.29 0.42; H 4.63 5.81 1.60; C 1.05 0.98 1.54; H 1.64 0.28 2.15; H 1.67 1.45 0.71; C 0.01 1.81 2.33; H 0.39 2.43 3.17; H -0.68 1.10 2.80; H -0.58 2.46 1.66"}], "lowest_complexes_found": [{"what": "the products' complex", "enthalpy_over_the_free_reactants_at_298_K_kJ_mol": {"ωB97M-V": -267.0, "PBE0-D3(BJ)": -255.8, "r²SCAN-D4": -251.3, "range": "15.7 kJ/mol, 6% of their mean size", "signs": "agree"}, "entropy_at_298_K_J_mol_K": -173.2, "parting": ["Ir–Cl 2.45 Å, order 0.46", "Zn–C 4.95 Å, order 0.00"], "forming": ["Ir–C 2.03 Å, order 0.99", "Zn–Cl 2.27 Å, order 0.65"], "other_bonds_between_the_two": ["Cl–Zn 2.39 Å, order 0.46"], "charge_on_the_first_reactants_atoms_e": -0.23, "spin_on_them": 1.9}, {"what": "the reactants' complex", "enthalpy_over_the_free_reactants_at_298_K_kJ_mol": {"ωB97M-V": -82.3, "PW6B95-D3(BJ)": -71.7, "PBE0-D3(BJ)": -67.2, "r²SCAN-D4": -60.1, "range": "22.2 kJ/mol, 32% of their mean size", "signs": "agree"}, "entropy_at_298_K_J_mol_K": -156.1, "parting": ["Ir–Cl 2.32 Å, order 0.63", "Zn–C 2.40 Å, order 0.33"], "forming": ["Ir–C 4.00 Å, order 0.00", "Zn–Cl 2.37 Å, order 0.49"], "other_bonds_between_the_two": ["Cl–Zn 2.36 Å, order 0.50"], "charge_on_the_first_reactants_atoms_e": -0.31, "spin_on_them": 1.02}]}], "rates": {"°C": [100, 200, 300, 400], "log10_rate_constant_cm3_per_molecule_and_s": {"ωB97M-V": [-9.6, -9.6, -10.1, -10.8], "PW6B95-D3(BJ)": [-9.6, -9.9, -10.7, -11.4], "PBE0-D3(BJ)": [-9.6, -9.7, -10.2, -10.9], "r²SCAN-D4": [-9.6, -9.8, -10.5, -11.2], "range": [0.0, 0.3, 0.6, 0.6]}, "ωB97M-V_log10_chance_per_collision": [0.0, -0.1, -0.5, -1.3], "ωB97M-V_limited_at_300_°C_by": "a saddle", "ωB97M-V_tunnelling_factor_at_the_highest_saddle": [1.0, 1.0, 1.0, 1.0]}, "doubts": ["An open 5d shell has strong spin–orbit coupling, which is left out, and can move these energies by tens of kJ/mol.", "Some of these results are doubtful; see the notes after them."], "notes_on_the_results": {"doubts": ["CCSD(T) is unsure for Ir(C2H5)Cl2, whose T1 diagnostic is 0.051.", "In ωB97X-D3(BJ) Ir(C2H5)Cl2 has a singlet form at least 32 kJ/mol lower, in which one C–H bond has parted, so it may not last.", "A complex didn't converge in PW6B95-D3(BJ).", "Its highest saddle lies below the free reactants in electronic energy, where transition-state theory overstates the rate."]}, "run_times": ["search over shapes, conformers and spins, with the learned potential OrbMol-v2, 4 runs (4 to 15 atoms): 19 to 42 s each on 4 vCPUs (AMD EPYC, Intel Xeon).", "ωB97X-D3(BJ) relaxations and vibrations, and single points in four functionals, in PySCF (4 atoms): 2,136 s on 16 vCPUs (AMD EPYC).", "ωB97X-D3(BJ) relaxations and vibrations, and single points in four functionals, in PySCF, 2 runs (10 to 15 atoms): 303 to 1,463 s each on 8 vCPUs (AMD EPYC, Intel Xeon).", "ωB97X-D3(BJ) relaxations and vibrations, and single points in four functionals, in PySCF (9 atoms): 205 s on 4 vCPUs (AMD EPYC).", "search for a reaction's path, with the learned potential OrbMol-v2 (19 atoms): 724 s on 16 vCPUs (AMD EPYC).", "ωB97X-D3(BJ) single points along a path, and a saddle search from its top, in PySCF (19 atoms): 11,893 s on 16 vCPUs (AMD EPYC).", "ωB97X-D3(BJ) relaxation of a complex, its vibrations, and single points in four functionals, in PySCF, 2 runs (19 atoms): 3,376 to 6,354 s each on 16 vCPUs (AMD EPYC, Intel Xeon).", "CCSD(T) in a triple-zeta basis, and MP2 in that and a quadruple-zeta one, in PySCF, 2 runs (4 to 9 atoms): 350 to 628 s each on 8 vCPUs (AMD EPYC).", "CCSD(T) in a triple-zeta basis, and MP2 in that and a quadruple-zeta one, in PySCF, 2 runs (10 to 15 atoms): 1,568 to 5,494 s each on 16 vCPUs (AMD EPYC)."]}